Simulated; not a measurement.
{"material": "Cmcm TiSi₂(001) on R3m MoS₂(0001)", "family": "metals on semiconductors and insulators", "design": {"substrate": "MoS2 R3m", "film": "TiSi2 Cmcm", "fit": 1}, "method": "One abrupt interface between two stoichiometric slabs in vacuum, at 0 K, with the film strained to the substrate. Indices are on the axes of each space group's standard setting. Each crystal was relaxed beforehand in r²SCAN+rVV10 in VASP. The learned potential PET-MAD ranked its faces and endings, and with D3 chose the arrangement, and but for magnetic metals and some other magnets set the film's thinning and inner displacements and each slab's far face, which DFT holds as they are. r²SCAN+rVV10 in our DFT code (PAW, 480 eV, dipole correction) relaxed up to 6 Å on each side of the interface, and the same atoms of each slab alone, for up to three pairs of endings. The values are those of the pair with the highest work of separation less the cost of its two cuts, which is the potential's less what the bare slabs gain in DFT. Band edges are those of the unstrained bulk crystals in HSE06, plus any spin–orbit shift from r²SCAN in VASP, lined up by the atoms' potentials in each slab's middle, and followed to the interface along any field there.", "check_against_measurements": {"summary": "The barriers were compared with published measurements on 249 pairs, whatever face was measured and with a pair's two barriers related by its measured gap, and were 0.45 eV off for electrons and 0.53 for holes (root mean square), with the largest misses on wide gaps. Their differences between two substrates under one metal beat predicting none, though for electrons only narrowly without the gaps of over 5 eV, but those between two metals on one substrate didn't: they were 0.44 eV off against 0.38, though 70% of those measured at 0.2 eV or more had the right sign. The works were compared with those of 62 pairs, mostly from liquid drops on ceramics or glass and then raised by 28% (the median by which the solid metals' calculated surface energies exceed their liquids' measured surface tensions), and were 0.76 J/m² too high on average, most of all on nitrides, SiC and diamond, and their differences were worse than predicting none (1.04 against 0.54 J/m²). The dipole is unchecked. Where two metals' barriers were calculated to differ by 0.65 eV or more, the measured difference was typically a third of that, so a ranking of metals is the calculation's, and may not hold in real contacts. The 25 electron barriers that were calculated at 0.6 eV or less, with 1.5 eV or more for holes, were 0.5 eV too low on average. About a fifth of the library was added after this comparison: most of its magnets, ordered alloys and semimetals, every crystal of over 24 atoms, and those with Pr, Nd or a noble gas. Eleven electron barriers with those metals, seven of them Cr's, were then 0.77 eV off, or 0.43 without Cr on BN, which was 2.2 eV too low. Three more were stopped unfinished.", "properties": {"electron barrier": {"bar": "missed, with an error in a change of substrate of 0.63 eV, against a bar of 0.40 and 1.31 for predicting no change", "least_change_taken_as_resolved": "0.65 eV"}, "hole barrier": {"bar": "missed, with an error in a change of substrate of 0.80 eV, against a bar of 0.40 and 1.71 for predicting no change", "least_change_taken_as_resolved": "0.8 eV"}}, "failed": {"a barrier's change between two metals on one substrate": "an error of 0.44 eV, against a bar of 0.40 and 0.38 for predicting no change", "work of separation": "an error in a change of 1.04 J/m², against a bar of 0.45 and 0.54 for predicting no change"}}, "known_limit": "Against measurements of liquid metals on crystals with a gap, this method's works of separation did worse than predicting no change. They are those of ideal, clean faces, and can be many times the measured ones, above all on diamond, SiC and nitrides. Our DFT code often warns that a k-mesh, which is shifted off Γ, lacks the crystal's symmetry. For 107 bulk crystals with that warning, the HSE06 gaps were within 0.1 eV of VASP's. Its effect on the slabs is untested.", "warnings": ["Nothing tests how far the two crystals would react in time, or whether this interface could be grown. Other faces, endings or oxygen contents can give very different values."], "substrate": {"formula": "MoS2", "space_group": "R3m", "lattice_lengths_A": [3.178, 3.178, 18.608], "face": "(0001)", "cells_in_the_ending": 1, "outer_planes_before_relaxing": "S, Mo at 1.6 Å", "on_the_relaxed_bare_face": "each element's outermost atom lies at a depth of 0.0 Å for S and 1.6 Å for Mo", "hse06_gap_eV": 1.41, "r2scan_rvv10_gap_without_spin_orbit_coupling_eV": 1.02, "spin_orbit_coupling_included": true, "bare_ionisation_energy_eV": 5.74, "bare_electron_affinity_eV": 4.33}, "film": {"formula": "TiSi2", "space_group": "Cmcm", "lattice_lengths_A": [3.522, 13.501, 3.563], "face": "(001)", "cells_in_the_ending": 1, "outer_planes_before_relaxing": "TiSi₂, TiSi₂ at 1.8 Å", "on_the_relaxed_bare_face": "each element's outermost atom lies at a depth of 0.0 Å for Si and 0.2 Å for Ti", "note": "The lattice lengths are the unstrained crystal's, and the bare levels the strained film's.", "bare_work_function_eV": 4.53}, "fit": "4 cells of TiSi₂(001) on 11 of MoS₂(0001), with [3-10] along [41-50], in 96.2 Å² and 216 atoms; the film is strained by +4.0% and −2.7% in the plane and −0.7% along its normal", "values": {"electron_barrier_eV": 0.39, "hole_barrier_eV": 1.02, "work_of_separation_J_per_m2": 0.58, "shortest_distance_across_A": 2.55, "interface_dipole_eV": -0.19}, "standard_errors": {}, "definitions": {"electron_barrier_eV": "The substrate's conduction edge less the Fermi level.", "hole_barrier_eV": "The Fermi level less the substrate's valence edge.", "work_of_separation_J_per_m2": "The energy to part the interface into two relaxed slabs, with the film still strained.", "shortest_distance_across_A": "The shortest distance between an atom of the substrate and one of the film.", "interface_dipole_eV": "How far joining raises the film's levels against the substrate's, from where a common vacuum level puts them."}, "search": ["the learned potential PET-MAD, with D3's dispersion, relaxed 32 placings, and has a work of separation of 0.83 J/m² for this one", "MoS₂ ends, before relaxing and in one cell of its face, in S, Mo at 1.6 Å", "TiSi₂ ends, before relaxing and in one cell of its face, in TiSi₂, TiSi₂ at 1.8 Å"], "other_endings": [], "bonding": "shortest distance across 2.55 Å (Ti–S, the film's atom first); contacts within 1.17 times their covalent radii and 0.7 Å of both atoms' shortest: Ti–S 5.2 per nm² at 2.55–3.10 Å", "structure": {"cell_A": [[-1.589, 8.256, 0.0], [-11.121, -2.752, 0.0], [0.0, 0.0, 48.0]], "symbols": "S Mo S S Mo S S Mo S S Mo S S Mo S S Mo S S Mo S S Mo S S Mo S S Mo S S Mo S S Mo S S Mo S S Mo S S Mo S S Mo S S Mo S S Mo S S Mo S S Mo S S Mo S S Mo S S Mo S S Mo S S Mo S S Mo S S Mo S S Mo S S Mo S S Mo S S Mo S S Mo S S Mo S S Mo S S Mo S S Mo S S Mo S S Mo S S Mo S S Mo S S Mo S S Mo S S Mo S S Mo S Ti Si Si Ti Si Si Ti Si Si Ti Si Si Ti Si Si Ti Si Si Ti Si Si Ti Si Si Ti Si Si Ti Si Si Ti Si Si Ti Si Si Ti Si Si Ti Si Si Ti Si Si Ti Si Si Ti Si Si Ti Si Si Ti Si Si Ti Si Si Ti Si Si Ti Si Si Ti Si Si Ti Si Si Ti Si Si Ti Si Si Ti Si Si Ti Si Si", "substrate_atoms": 132, "positions_from_the_learned_potential_A": [[-7.95, 0.93, 6.69], [-7.95, 2.76, 8.24], [-7.95, 0.93, 9.8], [-9.53, -0.0, 12.83], [-9.53, 1.83, 14.38], [-9.53, 0.0, 15.94], [-9.53, 1.83, 19.03], [-7.94, 0.92, 20.59], [-9.53, 1.83, 22.14], [-7.94, 0.89, 25.07], [-7.94, 2.74, 26.62], [-7.9, 0.89, 28.15], [-9.53, 3.68, 6.69], [-9.54, 5.51, 8.24], [-9.53, 3.68, 9.8], [-11.12, 2.75, 12.83], [-11.12, 4.59, 14.38], [-11.12, 2.75, 15.94], [-11.12, 4.59, 19.03], [-9.53, 3.67, 20.59], [-11.12, 4.59, 22.14], [-9.55, 3.66, 25.1], [-9.52, 5.5, 26.66], [-9.45, 3.69, 28.24], [-4.77, 0.93, 6.69], [-4.77, 2.76, 8.24], [-4.77, 0.93, 9.8], [-6.36, 0.0, 12.83], [-6.36, 1.83, 14.38], [-6.36, 0.0, 15.94], [-6.36, 1.83, 19.03], [-4.77, 0.92, 20.59], [-6.36, 1.83, 22.14], [-4.72, 0.94, 25.12], [-4.78, 2.76, 26.72], [-4.78, 0.93, 28.25], [-6.36, 3.68, 6.69], [-6.36, 5.51, 8.24], [-6.36, 3.68, 9.8], [-7.94, 2.75, 12.83], [-7.94, 4.59, 14.38], [-7.94, 2.75, 15.94], [-7.94, 4.59, 19.03], [-6.36, 3.67, 20.59], [-7.94, 4.59, 22.14], [-6.33, 3.67, 25.11], [-6.38, 5.49, 26.69], [-6.43, 3.66, 28.26], [-7.95, 6.43, 6.69], [-6.36, 0.01, 8.24], [-7.95, 6.43, 9.8], [-9.53, 5.5, 12.83], [-7.94, -0.92, 14.38], [-9.53, 5.5, 15.94], [-7.94, -0.92, 19.03], [-7.94, 6.42, 20.59], [-7.94, -0.92, 22.14], [-7.93, 6.41, 25.08], [-6.32, -0.0, 26.63], [-7.97, 6.46, 28.19], [-1.59, 0.93, 6.69], [-1.59, 2.76, 8.24], [-1.59, 0.93, 9.8], [-3.18, 0.0, 12.83], [-3.18, 1.83, 14.38], [-3.18, 0.0, 15.94], [-3.18, 1.83, 19.03], [-1.59, 0.92, 20.59], [-3.18, 1.83, 22.14], [-1.58, 0.93, 25.19], [-1.56, 2.77, 26.75], [-1.59, 0.94, 28.33], [-3.18, 3.68, 6.69], [-3.18, 5.51, 8.24], [-3.18, 3.68, 9.8], [-4.77, 2.75, 12.83], [-4.77, 4.59, 14.38], [-4.77, 2.75, 15.94], [-4.77, 4.59, 19.03], [-3.18, 3.67, 20.59], [-4.77, 4.59, 22.14], [-3.16, 3.68, 25.19], [-3.2, 5.5, 26.77], [-3.17, 3.67, 28.31], [-4.77, 6.43, 6.69], [-3.18, 0.01, 8.24], [-4.77, 6.43, 9.8], [-6.36, 5.5, 12.83], [-4.77, -0.92, 14.38], [-6.36, 5.5, 15.94], [-4.77, -0.92, 19.03], [-4.77, 6.42, 20.59], [-4.77, -0.92, 22.14], [-4.75, 6.42, 25.17], [-3.18, 0.01, 26.74], [-4.84, 6.42, 28.31], [-9.53, -1.83, 6.69], [-9.54, 0.01, 8.24], [-9.53, -1.82, 9.8], [-0.0, 0.0, 12.83], [-11.12, -0.92, 14.38], [-11.12, -2.75, 15.94], [-11.12, -0.92, 19.03], [-9.53, -1.83, 20.59], [-11.12, -0.92, 22.14], [-9.57, -1.86, 25.12], [-9.54, -0.03, 26.67], [-9.51, -1.86, 28.24], [-11.12, 0.93, 6.69], [-11.12, 2.76, 8.24], [-11.12, 0.93, 9.8], [-1.59, 2.75, 12.83], [-1.59, 4.59, 14.38], [-1.59, 2.75, 15.94], [-1.59, 4.59, 19.03], [-11.12, 0.92, 20.59], [-1.59, 4.59, 22.14], [-11.13, 0.92, 25.15], [-11.09, 2.75, 26.72], [-11.04, 0.94, 28.3], [-1.59, 6.43, 6.69], [-0.0, 0.01, 8.24], [-1.59, 6.43, 9.8], [-3.18, 5.5, 12.83], [-3.18, 7.34, 14.38], [-3.18, 5.5, 15.94], [-3.18, 7.34, 19.03], [-1.59, 6.42, 20.59], [-3.18, 7.34, 22.14], [-1.61, 6.41, 25.19], [-1.6, 8.24, 26.75], [-1.58, 6.41, 28.32], [-1.59, 1.06, 41.13], [-5.27, 3.95, 41.31], [-1.91, 3.7, 41.15], [-3.5, 4.91, 39.44], [-11.12, -0.64, 39.42], [-3.13, 2.3, 39.47], [-1.62, 1.08, 37.64], [-5.08, 3.86, 37.67], [-1.94, 3.69, 37.67], [-3.47, 4.91, 35.92], [-11.12, -0.65, 35.92], [-3.14, 2.3, 35.92], [-1.62, 1.08, 34.22], [-5.11, 3.87, 34.16], [-1.95, 3.69, 34.19], [-3.48, 4.93, 32.46], [-11.16, -0.62, 32.48], [-3.14, 2.32, 32.41], [-1.58, 1.05, 30.77], [-5.11, 3.92, 30.59], [-2.0, 3.73, 30.74], [-5.56, 6.56, 41.13], [-7.66, 1.2, 41.31], [-4.29, 0.95, 41.15], [-5.88, 2.16, 39.44], [-3.97, 7.61, 39.42], [-5.52, -0.45, 39.47], [-5.59, 6.58, 37.64], [-7.46, 1.11, 37.67], [-4.32, 0.94, 37.67], [-5.86, 2.16, 35.92], [-3.97, 7.6, 35.92], [-5.52, -0.45, 35.92], [-5.6, 6.57, 34.18], [-7.49, 1.12, 34.12], [-4.34, 0.94, 34.16], [-5.88, 2.14, 32.34], [-3.95, 7.62, 32.47], [-5.49, -0.46, 32.33], [-5.39, 6.54, 30.74], [-7.75, 1.18, 30.53], [-4.24, 0.95, 30.66], [-10.33, 1.06, 41.13], [-2.89, 6.7, 41.31], [-10.65, 3.7, 41.15], [-12.24, 4.91, 39.44], [-8.74, 2.11, 39.42], [-11.87, 2.3, 39.47], [-10.36, 1.08, 37.64], [-2.69, 6.62, 37.67], [-10.68, 3.69, 37.67], [-12.21, 4.91, 35.92], [-8.74, 2.1, 35.92], [-11.88, 2.3, 35.92], [-10.35, 1.08, 34.21], [-2.68, 6.62, 34.19], [-10.67, 3.7, 34.18], [-12.22, 4.94, 32.43], [-8.82, 2.12, 32.42], [-11.9, 2.3, 32.45], [-10.48, 1.04, 30.75], [-2.74, 6.72, 30.62], [-10.77, 3.65, 30.78], [-7.94, 3.81, 41.13], [-10.04, -1.55, 41.31], [-8.27, 6.45, 41.15], [-8.26, -0.59, 39.44], [-6.36, 4.86, 39.42], [-9.49, 5.06, 39.47], [-7.97, 3.83, 37.64], [-9.84, -1.64, 37.67], [-8.29, 6.44, 37.67], [-8.24, -0.59, 35.92], [-6.35, 4.85, 35.92], [-9.5, 5.05, 35.92], [-7.96, 3.83, 34.17], [-9.84, -1.62, 34.16], [-8.3, 6.45, 34.14], [-8.25, -0.61, 32.33], [-6.36, 4.83, 32.38], [-9.5, 5.03, 32.37], [-8.01, 3.74, 30.65], [-10.05, -1.52, 30.56], [-8.18, 6.35, 30.69]], "relaxed_positions_A": [[-7.95, 0.93, 6.69], [-7.95, 2.76, 8.24], [-7.95, 0.93, 9.8], [-9.53, 0.0, 12.83], [-9.53, 1.83, 14.38], [-9.53, 0.0, 15.94], [-9.53, 1.83, 19.03], [-7.94, 0.92, 20.59], [-9.53, 1.83, 22.14], [-7.96, 0.89, 25.09], [-7.93, 2.73, 26.63], [-7.9, 0.91, 28.18], [-9.53, 3.68, 6.69], [-9.54, 5.51, 8.24], [-9.53, 3.68, 9.8], [-11.12, 2.75, 12.83], [-11.12, 4.59, 14.38], [-11.12, 2.75, 15.94], [-11.12, 4.59, 19.03], [-9.53, 3.67, 20.59], [-11.12, 4.59, 22.14], [-9.56, 3.65, 25.14], [-9.52, 5.51, 26.66], [-9.43, 3.7, 28.25], [-4.77, 0.93, 6.69], [-4.77, 2.76, 8.24], [-4.77, 0.93, 9.8], [-6.36, 0.0, 12.83], [-6.36, 1.83, 14.38], [-6.36, 0.0, 15.94], [-6.36, 1.83, 19.03], [-4.77, 0.92, 20.59], [-6.36, 1.83, 22.14], [-4.7, 0.95, 25.17], [-4.76, 2.77, 26.74], [-4.82, 0.93, 28.28], [-6.36, 3.68, 6.69], [-6.36, 5.51, 8.24], [-6.36, 3.68, 9.8], [-7.94, 2.75, 12.83], [-7.94, 4.59, 14.38], [-7.94, 2.75, 15.94], [-7.94, 4.59, 19.03], [-6.36, 3.67, 20.59], [-7.94, 4.59, 22.14], [-6.31, 3.68, 25.14], [-6.38, 5.5, 26.71], [-6.42, 3.66, 28.26], [-7.95, 6.43, 6.69], [-6.36, 0.01, 8.24], [-7.95, 6.43, 9.8], [-9.53, 5.5, 12.83], [-7.94, -0.92, 14.38], [-9.53, 5.5, 15.94], [-7.94, -0.92, 19.03], [-7.94, 6.42, 20.59], [-7.94, -0.92, 22.14], [-7.92, 6.41, 25.09], [-6.34, 0.0, 26.63], [-7.97, 6.45, 28.19], [-1.59, 0.93, 6.69], [-1.59, 2.76, 8.24], [-1.59, 0.93, 9.8], [-3.18, 0.0, 12.83], [-3.18, 1.83, 14.38], [-3.18, 0.0, 15.94], [-3.18, 1.83, 19.03], [-1.59, 0.92, 20.59], [-3.18, 1.83, 22.14], [-1.58, 0.95, 25.29], [-1.58, 2.79, 26.84], [-1.59, 0.94, 28.42], [-3.18, 3.68, 6.69], [-3.18, 5.51, 8.24], [-3.18, 3.68, 9.8], [-4.77, 2.75, 12.83], [-4.77, 4.59, 14.38], [-4.77, 2.75, 15.94], [-4.77, 4.59, 19.03], [-3.18, 3.67, 20.59], [-4.77, 4.59, 22.14], [-3.14, 3.71, 25.26], [-3.18, 5.52, 26.84], [-3.2, 3.68, 28.37], [-4.77, 6.43, 6.69], [-3.18, 0.01, 8.24], [-4.77, 6.43, 9.8], [-6.36, 5.5, 12.83], [-4.77, -0.92, 14.38], [-6.36, 5.5, 15.94], [-4.77, -0.92, 19.03], [-4.77, 6.42, 20.59], [-4.77, -0.92, 22.14], [-4.73, 6.44, 25.25], [-3.19, 0.02, 26.81], [-4.86, 6.43, 28.39], [-9.53, -1.83, 6.69], [-9.54, 0.01, 8.24], [-9.53, -1.82, 9.8], [0.0, 0.0, 12.83], [-11.12, -0.92, 14.38], [-11.12, -2.75, 15.94], [-11.12, -0.92, 19.03], [-9.53, -1.83, 20.59], [-11.12, -0.92, 22.14], [-9.58, -1.86, 25.17], [-9.51, -0.02, 26.7], [-9.47, -1.83, 28.27], [-11.12, 0.93, 6.69], [-11.12, 2.76, 8.24], [-11.12, 0.93, 9.8], [-1.59, 2.75, 12.83], [-1.59, 4.59, 14.38], [-1.59, 2.75, 15.94], [-1.59, 4.59, 19.03], [-11.12, 0.92, 20.59], [-1.59, 4.59, 22.14], [-11.15, 0.93, 25.24], [-11.1, 2.78, 26.78], [-11.02, 0.95, 28.38], [-1.59, 6.43, 6.69], [-0.0, 0.01, 8.24], [-1.59, 6.43, 9.8], [-3.18, 5.5, 12.83], [-3.18, 7.34, 14.38], [-3.18, 5.5, 15.94], [-3.18, 7.34, 19.03], [-1.59, 6.42, 20.59], [-3.18, 7.34, 22.14], [-1.61, 6.43, 25.26], [-1.58, 8.26, 26.81], [-1.56, 6.43, 28.38], [-1.61, 1.05, 41.45], [-5.29, 3.95, 41.64], [-1.93, 3.69, 41.47], [-3.52, 4.91, 39.76], [-11.14, -0.65, 39.74], [-3.15, 2.3, 39.79], [-1.64, 1.07, 37.97], [-5.1, 3.86, 38.0], [-1.96, 3.68, 37.99], [-3.49, 4.9, 36.25], [-11.14, -0.66, 36.25], [-3.16, 2.29, 36.25], [-1.62, 1.07, 34.5], [-5.14, 3.87, 34.46], [-1.95, 3.67, 34.48], [-3.51, 4.91, 32.71], [-11.18, -0.63, 32.72], [-3.16, 2.3, 32.67], [-1.6, 1.02, 30.97], [-5.15, 3.9, 30.9], [-1.95, 3.68, 31.02], [-5.58, 6.55, 41.45], [-7.68, 1.19, 41.64], [-4.32, 0.94, 41.47], [-5.9, 2.16, 39.76], [-3.99, 7.61, 39.74], [-5.54, -0.45, 39.79], [-5.61, 6.58, 37.97], [-7.48, 1.11, 38.0], [-4.34, 0.93, 37.99], [-5.88, 2.15, 36.25], [-3.99, 7.6, 36.25], [-5.55, -0.46, 36.25], [-5.6, 6.57, 34.48], [-7.52, 1.12, 34.44], [-4.34, 0.92, 34.46], [-5.9, 2.14, 32.65], [-4.0, 7.61, 32.72], [-5.52, -0.45, 32.63], [-5.48, 6.52, 30.95], [-7.67, 1.19, 30.84], [-4.26, 0.93, 30.97], [-10.35, 1.05, 41.45], [-2.91, 6.7, 41.64], [-10.67, 3.69, 41.47], [-12.26, 4.91, 39.76], [-8.76, 2.1, 39.74], [-11.89, 2.3, 39.79], [-10.38, 1.07, 37.97], [-2.71, 6.61, 38.0], [-10.7, 3.68, 37.99], [-12.23, 4.9, 36.25], [-8.76, 2.09, 36.25], [-11.9, 2.29, 36.25], [-10.36, 1.07, 34.49], [-2.74, 6.63, 34.47], [-10.68, 3.68, 34.47], [-12.25, 4.92, 32.69], [-8.81, 2.12, 32.68], [-11.91, 2.3, 32.69], [-10.44, 1.03, 30.94], [-2.8, 6.67, 30.92], [-10.7, 3.66, 31.04], [-7.97, 3.8, 41.45], [-10.06, -1.56, 41.64], [-8.29, 6.45, 41.47], [-8.29, -0.6, 39.76], [-6.38, 4.85, 39.74], [-9.51, 5.05, 39.79], [-7.99, 3.83, 37.97], [-9.86, -1.64, 38.0], [-8.32, 6.44, 37.99], [-8.26, -0.6, 36.25], [-6.37, 4.85, 36.25], [-9.52, 5.05, 36.25], [-7.98, 3.82, 34.47], [-9.89, -1.62, 34.45], [-8.31, 6.44, 34.45], [-8.28, -0.59, 32.63], [-6.38, 4.85, 32.66], [-9.52, 5.05, 32.65], [-8.01, 3.78, 30.92], [-10.04, -1.55, 30.87], [-8.23, 6.4, 30.99]], "largest_force_eV_per_A": 0.039}, "run_times": ["structure search with the learned potential PET-MAD and D3 (216 atoms): 430 s on 16 vCPUs (AMD EPYC).", "r²SCAN+rVV10 potentials and edges of a bulk crystal in our DFT code (3 atoms): 9 s on 16 vCPUs (AMD EPYC).", "HSE06 band edges of a bulk crystal in our DFT code (3 atoms): 17 s on 16 vCPUs (AMD EPYC).", "r²SCAN+rVV10 relaxation of a slab in our DFT code, 3 runs (84 to 216 atoms): 55 to 951 s each on 16 vCPUs (AMD EPYC, Intel Xeon).", "r²SCAN+rVV10 single point of a slab in our DFT code (216 atoms): 453 s on 60 vCPUs (Intel Xeon).", "r²SCAN+rVV10 single point of a slab in our DFT code, 2 runs (84 to 132 atoms): 83 to 404 s each on 16 vCPUs (Intel Xeon)."]}